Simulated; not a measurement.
{"formula": "Ti10CSb6", "space_group": "P-31m", "property": "orbital make-up of the electronic states", "method": {"name": "r²SCAN, with Löwdin's projections of the states", "program": "our DFT code", "known_error": "In our tests on 61 crystals, our DFT code and VASP agreed within 0.05 eV on a centre and 1 point on a share nine times in ten, but another choice of orbitals often changes a share by 10 to 60% of itself, and typically moves a centre by 0.1 eV, or by 0.3 for an early metal's d and 0.7 for a metal's p."}, "notes": ["Our DFT code projects the states on free atoms' orbitals, made orthogonal by Löwdin's method, and our own script averages over energy, so counts and shares are approximate.", "A shell's centre is the mean energy of the middle 80% of its filled states, over all its element's atoms, and its marks are the means around their 10% and 90% points. Its count includes its share of the bonds, so a formally empty shell has one too.", "Energies are from the Fermi level, and states are counted down to −17 eV. A shell may have gaps between its marks, so its centre is a mean and needn't be a level. Weight in a distant band can pull a mark far out, and the centre too.", "Densities of states are of both spins, and are converged to about 5%, except beside narrow peaks and in dips. Those at the Fermi level are averaged over about 0.1 eV, so beside a steep edge they take in its tail.", "The rest of the states lies in shells that aren't named, such as most elements' outer s, or in no orbital, as between the atoms. Most metals' empty p shells aren't projected on, so their neighbours' counts and shares take in part of that weight.", "These states are calculated without spin–orbit coupling, which would split Sb 5p."], "values": {"filled_shells": {"Ti 3d": {"electrons_per_atom": 3.1, "centre_eV": -1.85, "lower_mark_eV": -5.4, "upper_mark_eV": -0.3}, "C 2p": {"electrons_per_atom": 3.4, "centre_eV": -3.64, "lower_mark_eV": -5.2, "upper_mark_eV": -2.4}, "Sb 5s": {"electrons_per_atom": 1.5, "centre_eV": -10.67, "lower_mark_eV": -12.0, "upper_mark_eV": -7.4}, "Sb 5p": {"electrons_per_atom": 3.7, "centre_eV": -4.12, "lower_mark_eV": -6.3, "upper_mark_eV": -2.2}}, "states_at_the_fermi_level_per_eV_per_atom": 0.56, "mean_states_per_eV_per_atom_in_ranges_from_the_fermi_level": {"−1.5 to 0 eV": 0.7, "−0.3 to 0 eV": 0.74, "0 to 0.3 eV": 0.51, "0 to 1.5 eV": 0.96}, "shares_at_the_fermi_level_percent": {"Ti 3d": 90, "Sb 5p": 3, "the rest": 6}, "states_at_the_fermi_level_per_eV_per_atom_of_its_element": {"Ti 3d": 0.85, "C 2p": 0.021, "Sb 5s": 0.004, "Sb 5p": 0.048}}, "structure": {"cell": {"a": 7.985, "c": 5.425}, "sites": [["Ti", "2c", "1/3", "2/3", 0], ["Ti", "2d", "1/3", "2/3", 0.5], ["Ti", "6k", 0.223, 0, 0.232], ["C", "1a", 0, 0, 0], ["Sb", "6k", 0.396, 0, 0.744]], "relaxed_in": "r²SCAN", "starting_structure": "a guess, made by putting other elements into another crystal's structure, and relaxing or resizing it with learned potentials"}, "ground_state": {"method": "r²SCAN", "program": "our DFT code", "energy_above_hull_meV_per_atom": 0, "magnetic_order": "none"}, "notes_on_the_results": {"notes": ["Within 1.5 eV of the Fermi level the density of states, per eV and atom and averaged over about 0.1 eV, is highest (1.35) at +0.95 eV. Within 1.5 eV of the Fermi level it is lowest (0.36) at the lower end of that range."]}, "run_times": {"this_property": ["Our DFT code, r²SCAN single point with density of states (17 atoms, 175 k-points, 1,200-point k-mesh for the density of states): 39 s on 16 vCPUs (AMD EPYC)."]}}